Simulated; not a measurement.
{"material": "R-3c AlF₃(10-14) on I4₁/amd ScVO₄(101)", "family": "junctions of semiconductors and insulators", "design": {"substrate": "ScVO4", "film": "AlF3", "fit": 1}, "method": "One abrupt interface between two stoichiometric slabs in vacuum, at 0 K, with the film strained to the substrate. Indices are on the axes of each space group's standard setting. Each crystal was relaxed beforehand in r²SCAN+rVV10 in VASP. The learned potential PET-MAD ranked its faces and endings, and with D3 chose the arrangement, and but for magnetic metals and some other magnets set the film's thinning and inner displacements and each slab's far face, which DFT holds as they are. r²SCAN+rVV10 in our DFT code (PAW, 480 eV, dipole correction) relaxed up to 6 Å on each side of the interface, and the same atoms of each slab alone, for up to three pairs of endings. The values are those of the pair with the highest work of separation less the cost of its two cuts, which is the potential's less what the bare slabs gain in DFT. Band edges are those of the unstrained bulk crystals in HSE06, plus any spin–orbit shift from r²SCAN in VASP, lined up by the atoms' potentials in each slab's middle, and followed to the interface along any field there.", "check_against_measurements": {"summary": "The valence offsets were compared with published measurements on 103 pairs, whatever face was measured, and the conduction offsets on 40, many of them derived from measured gaps. They were 0.91 and 0.93 eV off (root mean square). Half of the valence offsets were within 0.38 eV, but 19 missed by over 1 eV, and the worst by 3.9 eV. Sorted afterwards, those with a face that is said to be made neutral by a partly filled plane, or with a warning of a field, did no better than predicting no change, and those with a gap of over 6 eV were about 1.2 eV off. The work and the dipole are unchecked. About a fifth of the library was added after this comparison: most of its magnets, ordered alloys and semimetals, every crystal of over 24 atoms, and those with Pr, Nd or a noble gas.", "properties": {"valence offset": {"bar": "missed, with a mean error in a change of 0.92 eV, against a bar of 0.35 and 1.76 for predicting no change", "least_change_taken_as_resolved": "0.95 eV"}, "conduction offset": {"bar": "missed, with a mean error in a change of 0.70 eV, against a bar of 0.35 and 1.42 for predicting no change", "least_change_taken_as_resolved": "0.95 eV"}}}, "known_limit": "Our DFT code often warns that a k-mesh, which is shifted off Γ, lacks the crystal's symmetry. For 107 bulk crystals with that warning, the HSE06 gaps were within 0.1 eV of VASP's. Its effect on the slabs is untested.", "warnings": ["Nothing tests how far the two crystals would react in time, or whether this interface could be grown. Other faces, endings or oxygen contents can give very different values."], "caution": "Some of these results are doubtful; see the notes after them.", "substrate": {"formula": "ScVO4", "space_group": "I4_1/amd", "lattice_lengths_A": [6.775, 6.775, 6.118], "face": "(101)", "cells_in_the_ending": 1, "outer_planes_before_relaxing": "Sc, O₃ at 0.4 Å, VO at 1.1 Å, VO at 2.3 Å", "on_the_relaxed_bare_face": "each element's outermost atom lies at a depth of 0.0 Å for O, 0.2 Å for Sc and 0.8 Å for V", "hse06_gap_eV": 4.14, "r2scan_rvv10_gap_without_spin_orbit_coupling_eV": 2.99, "spin_orbit_coupling_included": false, "bare_ionisation_energy_eV": 7.4, "bare_electron_affinity_eV": 3.26}, "film": {"formula": "AlF3", "space_group": "R-3c", "lattice_lengths_A": [4.795, 4.795, 12.48], "face": "(10-14)", "cells_in_the_ending": 1, "outer_planes_before_relaxing": "F, F at 0.5 Å, Al₂F₂ at 1.5 Å, F₂ at 2.5 Å (the cut goes through a plane of F₂, and leaves it partly filled, with F)", "on_the_relaxed_bare_face": "each element's outermost atom lies at a depth of 0.0 Å for F and 1.3 Å for Al", "note": "The lattice lengths are the unstrained crystal's, and the bare levels the strained film's.", "hse06_gap_eV": 10.75, "r2scan_rvv10_gap_without_spin_orbit_coupling_eV": 9.22, "spin_orbit_coupling_included": false, "bare_ionisation_energy_eV": 13.61, "bare_electron_affinity_eV": 2.86}, "fit": "2 cells of AlF₃(10-14) on 2 of ScVO₄(101), with [20-2-1] along [010], in 61.8 Å² and 224 atoms; the film is strained by −2.2% and −4.8% in the plane and +1.5% along its normal", "values": {"valence_offset_eV": -3.26, "conduction_offset_eV": 3.34, "work_of_separation_J_per_m2": 1.0, "shortest_distance_across_A": 1.81, "interface_dipole_eV": 2.94, "alignment": "straddling (type I), with the lower conduction edge in ScVO₄ and the higher valence edge in ScVO₄"}, "standard_errors": {}, "definitions": {"valence_offset_eV": "The film's valence edge less the substrate's.", "conduction_offset_eV": "The film's conduction edge less the substrate's.", "work_of_separation_J_per_m2": "The energy to part the interface into two relaxed slabs, with the film still strained.", "shortest_distance_across_A": "The shortest distance between an atom of the substrate and one of the film.", "interface_dipole_eV": "How far joining raises the film's levels against the substrate's, from where a common vacuum level puts them."}, "search": ["the learned potential PET-MAD, with D3's dispersion, relaxed 32 placings of 3 pairs of endings, and has a work of separation of 0.99 J/m² for this one", "ScVO₄ ends, before relaxing and in one cell of its face, in Sc, O₃ at 0.4 Å, VO at 1.1 Å, VO at 2.3 Å", "AlF₃ ends, before relaxing and in one cell of its face, in F, F at 0.5 Å, Al₂F₂ at 1.5 Å, F₂ at 2.5 Å (the cut goes through a plane of F₂, and leaves it partly filled, with F)"], "other_endings": ["in the same DFT with AlF₃ ending in F₂, Al₂F₂ at 1.0 Å, F₂ at 2.0 Å, F₂ at 2.5 Å, which ranks 0.04 J/m² behind: valence offset −3.28 eV, conduction offset +3.32 eV, dipole +2.97 eV and work of separation 0.93 J/m², with a bare ionisation energy of 13.65 eV for AlF₃ and Al–O nearest across (its joined cell's furthest atom, of O, moved 1.11 Å)", "in the same DFT with AlF₃ ending in F₂, Al₂F₂ at 1.5 Å, F₂ at 2.5 Å, F₂ at 3.0 Å, which ranks 0.52 J/m² behind: valence offset −7.08 eV, conduction offset −0.48 eV, dipole −0.85 eV and work of separation 0.48 J/m², with a bare ionisation energy of 13.64 eV for AlF₃ and F–Sc nearest across (its joined cell's furthest atom, of F, moved 2.55 Å; less sure, for a rearranged joined cell and a rearranged bare slab)"], "bonding": "shortest distance across 1.81 Å (Al–O, the film's atom first); contacts within 1.17 times their covalent radii and 0.7 Å of both atoms' shortest: Al–O 4.9 per nm² at 1.81–1.94 Å, F–Sc 8.1 per nm² at 2.07–2.35 Å", "structure": {"cell_A": [[-4.038, 5.44, 0.0], [-7.33, -5.44, 0.0], [0.0, 0.0, 51.84]], "symbols": "Sc O O O O V V O O O O Sc Sc O O O O V V O O O O Sc Sc O O O O V V O O O O Sc Sc O O O O V V O O O O Sc Sc O O O O V V O O O O Sc Sc O O O O V V O O O O Sc Sc O O O O V V O O O O Sc Sc O O O O V V O O O O Sc F F Al Al F F F F F F Al Al F F F F F F Al Al F F F F F F Al Al F F F F F F Al Al F F F F F F Al Al F F F F F F Al Al F F F F F F Al Al F F F F F F Al Al F F F F F F Al Al F F F F F F Al Al F F F F F F Al Al F F F F F F Al Al F F F F F F Al Al F F F F F F Al Al F F F F F F Al Al F F F F", "substrate_atoms": 96, "positions_from_the_learned_potential_A": [[-4.38, 0.97, 7.04], [-7.45, -3.02, 6.8], [-9.1, -0.81, 6.8], [-6.09, -0.3, 7.31], [-2.81, 2.13, 7.5], [-8.76, -2.28, 7.57], [-5.99, -0.23, 8.96], [-4.59, 0.82, 9.05], [-8.62, -2.18, 9.3], [-1.7, 0.38, 9.71], [-4.17, 3.7, 9.71], [-3.08, 1.94, 10.02], [-7.65, -1.46, 11.12], [-3.41, 0.04, 11.5], [-4.98, 2.16, 11.5], [-2.13, 2.64, 11.73], [-6.15, -0.35, 12.21], [-4.78, 0.67, 12.28], [-9.27, -2.66, 13.41], [-7.9, -1.65, 13.48], [-4.59, 0.81, 13.97], [-3.31, 3.39, 14.22], [-1.75, 1.29, 14.22], [-6.43, -0.55, 14.55], [-3.59, 1.56, 15.68], [-6.71, -2.39, 16.01], [-8.27, -0.29, 16.01], [-5.43, 0.19, 16.27], [-2.11, 2.65, 16.75], [-8.08, -1.78, 16.82], [-5.23, 0.33, 17.95], [-3.87, 1.35, 18.02], [-7.94, -1.66, 18.53], [-0.9, 0.98, 18.71], [-3.45, 4.26, 18.74], [-2.42, 2.44, 19.1], [-6.89, -0.82, 20.17], [-2.56, 0.54, 20.54], [-4.32, 2.57, 20.44], [-9.17, -2.09, 20.97], [-5.3, 0.01, 21.23], [-3.97, 1.13, 21.3], [-8.66, -1.94, 22.56], [-7.32, -0.88, 22.28], [-3.89, 1.24, 22.94], [-9.92, -1.46, 23.87], [-8.0, -3.38, 22.89], [-5.66, -0.19, 23.28], [-6.03, -4.47, 7.04], [-5.8, 2.42, 6.8], [-3.41, -0.81, 6.8], [-0.41, -0.3, 7.31], [-8.5, 2.13, 7.5], [-3.08, -2.28, 7.57], [-0.31, -0.23, 8.96], [-6.23, -4.62, 9.05], [-2.94, -2.18, 9.3], [-7.39, 0.38, 9.71], [-5.81, -1.74, 9.71], [-4.72, -3.5, 10.02], [-1.97, -1.46, 11.12], [-9.1, 0.04, 11.5], [-6.63, -3.28, 11.5], [-3.78, -2.8, 11.73], [-0.47, -0.35, 12.21], [-6.43, -4.77, 12.28], [-3.59, -2.66, 13.41], [-2.22, -1.65, 13.48], [-6.24, -4.63, 13.97], [-4.96, -2.05, 14.22], [-7.43, 1.29, 14.22], [-0.75, -0.55, 14.55], [-5.23, -3.88, 15.68], [-5.06, 3.05, 16.01], [-2.58, -0.29, 16.01], [-7.07, -5.25, 16.27], [-3.76, -2.79, 16.75], [-2.39, -1.78, 16.82], [-6.88, -5.11, 17.95], [-5.51, -4.09, 18.02], [-2.27, -1.68, 18.55], [-6.58, 0.98, 18.76], [-5.05, -1.16, 18.73], [-4.06, -3.0, 19.09], [-5.16, 4.47, 20.22], [-8.38, 0.66, 20.32], [-5.94, -2.67, 20.5], [-7.27, 2.95, 21.36], [-11.07, 0.16, 21.17], [-5.67, -4.2, 21.22], [-6.69, 3.2, 22.91], [-5.31, 4.13, 22.53], [-9.41, 1.18, 22.83], [-3.7, -1.35, 23.96], [-6.29, 1.77, 23.89], [-7.26, -5.33, 23.26], [-3.23, 0.87, 45.04], [-6.61, 3.09, 44.55], [-3.4, 0.62, 43.43], [-5.54, 3.37, 43.32], [-4.84, 1.72, 43.38], [-1.87, -0.32, 43.29], [-4.01, 3.82, 42.47], [-4.28, -0.62, 42.5], [-2.9, 1.44, 41.9], [-6.34, 3.09, 41.76], [-7.18, 1.8, 40.87], [-5.13, -0.9, 40.91], [-0.95, 0.1, 40.88], [-5.67, 0.81, 40.9], [-3.7, -0.46, 39.93], [-4.35, 3.26, 39.92], [-6.67, 2.53, 39.3], [-2.35, 1.53, 39.35], [-3.19, 0.28, 38.36], [-5.21, 3.0, 38.36], [-4.67, 1.3, 38.36], [-1.72, -0.73, 38.36], [-3.8, 3.46, 37.37], [-4.05, -0.93, 37.37], [-2.69, 1.06, 36.82], [-6.11, 2.75, 36.82], [-6.96, 1.53, 35.83], [-4.94, -1.19, 35.83], [-0.74, -0.18, 35.83], [-5.48, 0.51, 35.83], [-3.53, -0.73, 34.84], [-4.15, 3.03, 34.84], [-6.46, 2.31, 34.29], [-2.18, 1.27, 34.29], [-3.03, 0.06, 33.3], [-5.05, 2.78, 33.3], [-4.5, 1.07, 33.3], [-1.55, -0.96, 33.3], [-3.63, 3.24, 32.3], [-3.88, -1.16, 32.31], [-2.53, 0.84, 31.76], [-5.94, 2.52, 31.76], [-6.8, 1.31, 30.77], [-4.78, -1.42, 30.77], [-0.57, -0.4, 30.77], [-5.32, 0.29, 30.77], [-3.35, -1.02, 29.75], [-3.95, 2.79, 29.72], [-6.26, 2.06, 29.2], [-2.01, 1.0, 29.23], [-2.87, -0.25, 28.22], [-4.83, 2.49, 28.17], [-4.34, 0.77, 28.21], [-5.4, 4.19, 28.19], [-3.38, 2.85, 27.13], [-3.68, -1.38, 27.06], [-2.31, 0.56, 26.76], [-5.74, 2.27, 26.61], [-6.7, 1.1, 25.65], [-0.84, 0.9, 25.88], [-6.67, -4.33, 25.02], [-5.11, 0.08, 25.51], [-4.34, 4.49, 25.72], [-1.66, 0.47, 24.4], [-6.89, -1.85, 45.04], [-10.28, 0.37, 44.55], [-7.07, -2.1, 43.43], [-9.2, 0.65, 43.32], [-8.5, -1.0, 43.38], [-5.54, -3.04, 43.29], [-7.68, 1.1, 42.47], [-7.95, -3.34, 42.5], [-6.56, -1.28, 41.9], [-10.01, 0.37, 41.76], [-3.51, 4.52, 40.87], [-1.47, 1.82, 40.91], [-4.61, -2.62, 40.88], [-9.34, -1.91, 40.9], [-7.37, -3.18, 39.93], [-8.02, 0.54, 39.92], [-10.34, -0.19, 39.3], [-6.01, -1.19, 39.35], [-6.86, -2.44, 38.36], [-8.88, 0.28, 38.36], [-8.33, -1.42, 38.36], [-5.38, -3.45, 38.36], [-7.46, 0.74, 37.37], [-7.71, -3.65, 37.37], [-6.36, -1.66, 36.82], [-9.78, 0.03, 36.82], [-3.3, 4.25, 35.83], [-1.28, 1.53, 35.83], [-4.4, -2.9, 35.83], [-9.15, -2.21, 35.83], [-7.19, -3.45, 34.84], [-7.82, 0.31, 34.84], [-10.13, -0.41, 34.29], [-5.84, -1.45, 34.29], [-6.69, -2.66, 33.3], [-8.71, 0.06, 33.3], [-8.17, -1.65, 33.3], [-5.22, -3.68, 33.3], [-7.3, 0.52, 32.3], [-7.55, -3.88, 32.31], [-6.19, -1.88, 31.76], [-9.61, -0.2, 31.76], [-3.13, 4.03, 30.77], [-1.11, 1.3, 30.77], [-4.23, -3.12, 30.77], [-8.98, -2.43, 30.77], [-6.99, -3.67, 29.83], [-7.63, 0.06, 29.8], [-9.94, -0.64, 29.21], [-5.66, -1.66, 29.23], [-6.49, -2.92, 28.28], [-8.48, -0.19, 28.25], [-7.98, -1.91, 28.26], [-9.04, 1.52, 28.26], [-7.06, 0.3, 27.27], [-7.34, -4.24, 27.42], [-6.02, -2.11, 26.76], [-9.34, -0.47, 26.69], [-10.05, -1.69, 25.66], [-4.71, -1.74, 25.57], [-8.17, 2.05, 25.71], [-8.68, -2.81, 25.72], [-7.44, -0.19, 24.78], [-5.92, -1.98, 24.3]], "relaxed_positions_A": [[-4.38, 0.97, 7.04], [-7.45, -3.02, 6.8], [-9.1, -0.81, 6.8], [-6.09, -0.3, 7.31], [-2.81, 2.13, 7.5], [-8.76, -2.28, 7.57], [-5.99, -0.23, 8.96], [-4.59, 0.82, 9.05], [-8.62, -2.18, 9.3], [-1.7, 0.38, 9.71], [-4.17, 3.7, 9.71], [-3.08, 1.94, 10.02], [-7.65, -1.46, 11.12], [-3.41, 0.04, 11.5], [-4.98, 2.16, 11.5], [-2.13, 2.64, 11.73], [-6.15, -0.35, 12.21], [-4.78, 0.67, 12.28], [-9.27, -2.66, 13.41], [-7.9, -1.65, 13.48], [-4.59, 0.81, 13.97], [-3.31, 3.39, 14.22], [-1.75, 1.29, 14.22], [-6.43, -0.55, 14.55], [-3.59, 1.56, 15.68], [-6.71, -2.39, 16.01], [-8.27, -0.29, 16.01], [-5.43, 0.19, 16.27], [-2.11, 2.65, 16.75], [-8.08, -1.78, 16.82], [-5.23, 0.33, 17.95], [-3.87, 1.35, 18.02], [-7.94, -1.66, 18.52], [-0.91, 0.99, 18.7], [-3.46, 4.26, 18.74], [-2.42, 2.44, 19.1], [-6.89, -0.83, 20.15], [-2.54, 0.53, 20.55], [-4.3, 2.56, 20.44], [-9.16, -2.11, 20.96], [-5.28, 0.01, 21.21], [-3.96, 1.12, 21.31], [-8.65, -1.93, 22.55], [-7.31, -0.87, 22.26], [-3.89, 1.23, 22.94], [-9.93, -1.46, 23.84], [-7.98, -3.36, 22.9], [-5.65, -0.19, 23.25], [-6.03, -4.47, 7.04], [-5.8, 2.42, 6.8], [-3.41, -0.81, 6.8], [-0.41, -0.3, 7.31], [-8.5, 2.13, 7.5], [-3.08, -2.28, 7.57], [-0.31, -0.23, 8.96], [-6.23, -4.62, 9.05], [-2.94, -2.18, 9.3], [-7.39, 0.38, 9.71], [-5.81, -1.74, 9.71], [-4.72, -3.5, 10.02], [-1.97, -1.46, 11.12], [-9.1, 0.04, 11.5], [-6.63, -3.28, 11.5], [-3.78, -2.8, 11.73], [-0.47, -0.35, 12.21], [-6.43, -4.77, 12.28], [-3.59, -2.66, 13.41], [-2.22, -1.65, 13.48], [-6.24, -4.63, 13.97], [-4.96, -2.05, 14.22], [-7.43, 1.29, 14.22], [-0.75, -0.55, 14.55], [-5.23, -3.88, 15.68], [-5.06, 3.05, 16.01], [-2.58, -0.29, 16.01], [-7.07, -5.25, 16.27], [-3.76, -2.79, 16.75], [-2.39, -1.78, 16.82], [-6.88, -5.11, 17.95], [-5.51, -4.09, 18.02], [-2.27, -1.68, 18.55], [-6.58, 0.97, 18.76], [-5.05, -1.16, 18.72], [-4.06, -2.99, 19.11], [-5.17, 4.44, 20.22], [-8.39, 0.65, 20.31], [-5.92, -2.67, 20.5], [-7.25, 2.96, 21.31], [-11.08, 0.17, 21.16], [-5.67, -4.2, 21.21], [-6.69, 3.19, 22.88], [-5.29, 4.11, 22.51], [-9.4, 1.15, 22.82], [-3.69, -1.36, 23.93], [-6.3, 1.76, 23.85], [-7.26, -5.33, 23.25], [-3.23, 0.86, 45.01], [-6.62, 3.08, 44.52], [-3.41, 0.6, 43.39], [-5.55, 3.35, 43.29], [-4.84, 1.71, 43.34], [-1.88, -0.34, 43.26], [-4.02, 3.81, 42.43], [-4.29, -0.63, 42.47], [-2.9, 1.42, 41.87], [-6.35, 3.08, 41.72], [-7.18, 1.78, 40.84], [-5.14, -0.92, 40.87], [-0.95, 0.09, 40.84], [-5.68, 0.79, 40.87], [-3.71, -0.48, 39.89], [-4.36, 3.24, 39.89], [-6.68, 2.52, 39.26], [-2.35, 1.52, 39.31], [-3.2, 0.27, 38.32], [-5.22, 2.99, 38.32], [-4.68, 1.28, 38.33], [-1.72, -0.75, 38.33], [-3.8, 3.45, 37.33], [-4.06, -0.95, 37.33], [-2.7, 1.05, 36.78], [-6.12, 2.73, 36.79], [-6.97, 1.52, 35.79], [-4.95, -1.21, 35.79], [-0.74, -0.19, 35.8], [-5.49, 0.5, 35.79], [-3.53, -0.74, 34.8], [-4.16, 3.02, 34.8], [-6.47, 2.3, 34.25], [-2.18, 1.26, 34.26], [-3.03, 0.04, 33.26], [-5.05, 2.76, 33.26], [-4.51, 1.06, 33.27], [-1.56, -0.97, 33.26], [-3.64, 3.22, 32.27], [-3.89, -1.17, 32.27], [-2.53, 0.83, 31.72], [-5.95, 2.51, 31.72], [-6.8, 1.29, 30.73], [-4.78, -1.43, 30.73], [-0.57, -0.42, 30.74], [-5.32, 0.28, 30.73], [-3.37, -1.02, 29.71], [-3.95, 2.78, 29.69], [-6.27, 2.04, 29.17], [-2.02, 0.98, 29.21], [-2.88, -0.26, 28.19], [-4.85, 2.48, 28.14], [-4.36, 0.76, 28.18], [-5.42, 4.18, 28.15], [-3.4, 2.85, 27.1], [-3.69, -1.39, 27.02], [-2.32, 0.55, 26.73], [-5.75, 2.25, 26.57], [-6.72, 1.08, 25.62], [-0.85, 0.9, 25.84], [-6.68, -4.33, 24.99], [-5.13, 0.07, 25.47], [-4.35, 4.49, 25.7], [-1.67, 0.46, 24.37], [-6.9, -1.86, 45.01], [-10.28, 0.36, 44.52], [-7.07, -2.12, 43.39], [-9.21, 0.63, 43.29], [-8.51, -1.01, 43.34], [-5.55, -3.06, 43.26], [-7.68, 1.09, 42.43], [-7.95, -3.35, 42.47], [-6.57, -1.3, 41.87], [-10.02, 0.36, 41.72], [-3.52, 4.5, 40.84], [-1.47, 1.8, 40.87], [-4.62, -2.63, 40.84], [-9.34, -1.93, 40.87], [-7.37, -3.2, 39.89], [-8.02, 0.52, 39.89], [-10.34, -0.2, 39.26], [-6.02, -1.2, 39.31], [-6.86, -2.45, 38.32], [-8.88, 0.27, 38.32], [-8.34, -1.44, 38.33], [-5.39, -3.47, 38.33], [-7.47, 0.73, 37.33], [-7.72, -3.67, 37.33], [-6.36, -1.67, 36.78], [-9.78, 0.01, 36.79], [-3.3, 4.24, 35.79], [-1.28, 1.51, 35.79], [-4.41, -2.91, 35.8], [-9.16, -2.22, 35.79], [-7.2, -3.46, 34.8], [-7.82, 0.3, 34.8], [-10.13, -0.42, 34.25], [-5.85, -1.46, 34.26], [-6.7, -2.68, 33.26], [-8.72, 0.04, 33.26], [-8.17, -1.66, 33.27], [-5.22, -3.69, 33.26], [-7.3, 0.5, 32.27], [-7.55, -3.89, 32.27], [-6.2, -1.89, 31.72], [-9.61, -0.21, 31.72], [-3.14, 4.01, 30.73], [-1.12, 1.29, 30.73], [-4.24, -3.14, 30.74], [-8.99, -2.44, 30.73], [-7.0, -3.68, 29.8], [-7.64, 0.05, 29.77], [-9.94, -0.65, 29.19], [-5.67, -1.68, 29.2], [-6.5, -2.93, 28.24], [-8.49, -0.2, 28.22], [-7.99, -1.92, 28.23], [-9.05, 1.51, 28.22], [-7.07, 0.3, 27.24], [-7.35, -4.25, 27.39], [-6.02, -2.12, 26.73], [-9.35, -0.48, 26.66], [-10.06, -1.7, 25.64], [-4.72, -1.75, 25.54], [-8.18, 2.04, 25.68], [-8.69, -2.81, 25.69], [-7.45, -0.21, 24.76], [-5.91, -1.98, 24.26]], "largest_force_eV_per_A": 0.086}, "notes_on_the_results": {"warnings": ["AlF₃'s bare levels, and so the dipole, are those of its partly filled plane, and may be far from a real surface's. So may the line-up, where the crystals hardly bond.", "The joined cell has rearranged, moving an atom of F in AlF₃ by 2.2 Å, and another search could end elsewhere.", "The crystals have begun to react or mix, and the values include that. These atoms have lost at least half of their shortest bonds to their own crystal, and are bonded to the other: 1 F of AlF₃ (from Al to Sc).", "Alone, the slab of AlF₃ has rearranged, moving an atom of F by 2.2 Å. Its bare levels are that slab's, and the work is measured against it."]}, "run_times": ["structure search with the learned potential PET-MAD and D3 (224 atoms): 984 s on 16 vCPUs (AMD EPYC).", "r²SCAN+rVV10 potentials and edges of a bulk crystal in our DFT code, 2 runs (8 to 12 atoms): 7 to 9 s each on 16 vCPUs (AMD EPYC).", "HSE06 band edges of a bulk crystal in our DFT code, 2 runs (8 to 12 atoms): 10 s each on 16 vCPUs (AMD EPYC, Intel Xeon).", "r²SCAN+rVV10 relaxation of a slab in our DFT code, 7 runs (96 to 224 atoms): 112 to 1,588 s each on 16 vCPUs (AMD EPYC, Intel Xeon).", "r²SCAN+rVV10 single point of a slab in our DFT code, 7 runs (96 to 224 atoms): 36 to 183 s each on 16 vCPUs (AMD EPYC, Intel Xeon)."]}